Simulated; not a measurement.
{"property": "energy of slip along a plane", "host": "RuAl", "host_structure": "B2", "slip": "slip by 1/2[1 -1 1] on (1 1 0)", "condition": "−3% of normal strain", "series": ["The slip by 1/2[1 -1 1] on (1 1 0) in B2 RuAl, by normal strain"], "definition": "It's the generalised stacking-fault energy: the excess over the perfect crystal, for each unit of area, as the crystal above a plane slips on that below. Its highest value is the unstable fault energy, and isn't a dislocation's Peierls barrier. On the straight path the atoms and the cell relax only along the normal. On the free path they also relax sideways, at right angles to the vector. No atom relaxes along the vector, and the plane keeps its smallest cell, so a lower route may exist. The strain lies along the normal, with the plane's lattice held. Every functional's energy is at r²SCAN's constant normal stress, and counts the work done against that, which is most of the strain's effect, so their agreement on it says little.", "method": "r²SCAN, with plane waves and PAW, in a leaning periodic cell of 22 atoms with no vacuum, and one slip plane in its 23 Å. The learned potential PET-MAD mapped 99 shifts, up to 0.9 Å to either side of the straight path, in the unstrained neutral crystal. Its lowest route gave the free path's starts. The plane waves faded out smoothly about a cutoff of 450 eV, with Gaussian smearing of 0.2 eV, and energies are taken to zero width. It was relaxed on 11×8×1 k-points, and its energy is on 19×13×2. The DFT code's search for lower electronic states ran on each final structure, and included magnetic ones. PBEsol, RPBE and LDA repeated the highest points and the end as single points on r²SCAN's structures, at 360, 360 and 360 eV. The structures were scaled by 0.998 for PBEsol, 1.013 for RPBE and 0.990 for LDA, which brings the pure host to that functional's own volume. There is no spin–orbit coupling, and no vibration or temperature. Neighbours are listed out to 3.15 Å, or to 1.22 times the nearest one's distance if that is more.", "known_errors": "The energy of slip hasn't been checked against measurements. Cells half as long again moved six curves' tops by 0.3% on average. A search on a wider grid, with about four times the points, found no lower unbroken path for any of 20 curves drawn at random. The effect of strain or of carriers hasn't been checked against measurements.", "doubts": ["Some of these results are doubtful; see the notes after them."], "geometry_r2SCAN": {"vector_in_the_printed_cells_ang": [-1.492, -2.109, 0.0], "its_length_ang": 2.584, "gap_between_the_atomic_planes_ang": 2.046}, "straight_path": {"highest_energy_mJ_per_m2": {"r2SCAN": 1357, "PBEsol": 1330, "RPBE": 1225, "LDA": 1373}, "agreement": "The methods agree on the sign. They span 148, or 11% of their mean size.", "its_share_of_the_vector": 0.54, "steepest_slope_r2SCAN_GPa": 16.14, "curve_r2SCAN": {"share_of_the_vector": [0.1, 0.2, 0.3, 0.4, 0.5, 0.54, 0.6, 0.7, 0.8, 0.9, 1.0], "energy_mJ_per_m2": [150, 525, 919, 1206, 1343, 1357, 1333, 1207, 1062, 951, 904], "restoring_stress_GPa": [11.44, 16.14, 13.76, 8.35, 2.67, 0.33, -3.02, -5.69, -5.26, -3.32, 0.0], "expansion_along_the_normal_ang": [0.02, 0.06, 0.1, 0.14, 0.17, 0.18, 0.18, 0.19, 0.18, 0.17, 0.17], "largest_moment_muB": [0.0, 0.0, 0.18, 0.0, 0.0, 0.0, 0.0, 0.0, 0.0, 0.0, 0.0], "shortest_distance_across_the_plane_ang": ["Ru–Al 2.47", "Ru–Al 2.47", "Ru–Al 2.49", "Ru–Ru 2.52", "Ru–Ru 2.46", "Ru–Ru 2.45", "Ru–Ru 2.43", "Ru–Ru 2.42", "Ru–Ru 2.44", "Ru–Ru 2.49", "Ru–Ru 2.57"]}, "at_the_highest_point_r2SCAN": {"on_the_coarser_mesh_mJ_per_m2": 1342, "nearest_inequivalent_atoms": [{"element": "Ru", "height_ang": -3.09, "neighbours_ang": "2 Al at 2.473, 2 Al at 2.535, 4 Al at 2.584, 2 Ru at 2.940, 4 Ru at 2.983", "bader_charge_e": -2.31}, {"element": "Al", "height_ang": -3.09, "neighbours_ang": "2 Ru at 2.528, 6 Ru at 2.585, 2 Al at 2.892, 2 Al at 2.937, 2 Al at 2.983", "bader_charge_e": 2.16}, {"element": "Al", "height_ang": -1.12, "neighbours_ang": "2 Ru at 2.473, 4 Ru at 2.587, 1 Ru at 2.597, 1 Al at 2.682, 2 Al at 2.892, 2 Al at 2.983", "bader_charge_e": 2.06}, {"element": "Ru", "height_ang": -0.98, "neighbours_ang": "1 Ru at 2.446, 6 Al at 2.587, 1 Al at 2.597, 4 Ru at 2.983", "bader_charge_e": -1.89}, {"element": "Ru", "height_ang": 1.12, "neighbours_ang": "1 Ru at 2.446, 6 Al at 2.587, 1 Al at 2.597, 4 Ru at 2.983", "bader_charge_e": -1.89}, {"element": "Al", "height_ang": 1.25, "neighbours_ang": "2 Ru at 2.473, 4 Ru at 2.587, 1 Ru at 2.597, 1 Al at 2.682, 2 Al at 2.892, 2 Al at 2.983", "bader_charge_e": 2.06}], "cell_ang": [[2.983, 0.0, 0.0], [0.0, 4.219, 0.0], [-0.805, 0.97, 22.682]], "atoms_ang": ["Ru 0.000 2.109 1.020", "Al 1.492 4.219 1.017", "Ru 0.000 4.219 3.061", "Al 1.492 2.109 3.067", "Ru 0.000 2.109 5.111", "Al 1.492 4.219 5.109", "Ru 0.000 4.219 7.159", "Al 1.492 2.109 7.152", "Ru 0.000 2.109 9.266", "Al 1.492 4.219 9.131", "Ru 2.178 3.080 11.362", "Al 0.686 0.970 11.497", "Ru 2.178 0.970 13.470", "Al 0.686 3.080 13.476", "Ru 2.178 3.080 15.517", "Al 0.686 0.970 15.519", "Ru 2.178 0.970 17.567", "Al 0.686 3.080 17.562", "Ru 2.178 3.080 19.609", "Al 0.686 0.970 19.611", "Ru 2.178 0.970 21.655", "Al 0.686 3.080 21.655"]}}, "free_path": {"highest_energy_mJ_per_m2": {"r2SCAN": 1222, "PBEsol": 1206, "RPBE": 1105, "LDA": 1232}, "agreement": "The methods agree on the sign. They span 127, or 11% of their mean size.", "its_share_of_the_vector": 0.48, "curve_r2SCAN": {"share_of_the_vector": [0.1, 0.2, 0.3, 0.4, 0.48, 0.5, 0.6, 0.7, 0.8, 0.9, 1.0], "energy_mJ_per_m2": [127, 480, 887, 1160, 1222, 1219, 1120, 948, 830, 858, 908], "restoring_stress_GPa": [10.14, 16.11, 14.14, 6.51, 0.29, -1.15, -5.84, -6.64, -1.73, 2.97, 0.35], "expansion_along_the_normal_ang": [0.01, 0.05, 0.1, 0.14, 0.16, 0.17, 0.17, 0.16, 0.15, 0.16, 0.17], "move_to_the_side_ang": [0.04, 0.04, -0.02, -0.14, -0.23, -0.25, -0.3, -0.33, -0.34, -0.24, -0.01], "largest_moment_muB": [0.0, 0.0, 0.18, 0.0, 0.0, 0.0, 0.0, 0.0, 0.0, 0.0, 0.0], "shortest_distance_across_the_plane_ang": ["Ru–Al 2.51", "Al–Ru 2.51", "Al–Ru 2.51", "Al–Ru 2.49", "Ru–Al 2.48", "Ru–Al 2.48", "Al–Ru 2.50", "Al–Ru 2.55", "Ru–Ru 2.60", "Ru–Ru 2.56", "Ru–Ru 2.56"]}, "at_the_highest_point_r2SCAN": {"on_the_coarser_mesh_mJ_per_m2": 1211, "nearest_inequivalent_atoms": [{"element": "Ru", "height_ang": -3.08, "neighbours_ang": "1 Al at 2.446, 1 Al at 2.494, 2 Al at 2.532, 1 Al at 2.577, 2 Al at 2.584, 1 Al at 2.590, 2 Ru at 2.931, 3 Ru at 2.984, 1 Ru at 2.995", "bader_charge_e": -2.31}, {"element": "Al", "height_ang": -3.07, "neighbours_ang": "1 Ru at 2.528, 1 Ru at 2.535, 1 Ru at 2.577, 4 Ru at 2.584, 1 Ru at 2.590, 1 Al at 2.855, 1 Al at 2.903, 1 Al at 2.943, 1 Al at 2.948, 2 Al at 2.983", "bader_charge_e": 2.16}, {"element": "Al", "height_ang": -1.11, "neighbours_ang": "1 Ru at 2.446, 1 Ru at 2.481, 1 Ru at 2.494, 1 Ru at 2.531, 2 Ru at 2.589, 1 Ru at 2.645, 1 Al at 2.777, 1 Al at 2.855, 1 Al at 2.903, 2 Al at 2.983", "bader_charge_e": 2.08}, {"element": "Ru", "height_ang": -0.96, "neighbours_ang": "1 Al at 2.481, 1 Al at 2.531, 2 Al at 2.585, 2 Al at 2.589, 1 Ru at 2.589, 1 Al at 2.645, 3 Ru at 2.984, 1 Ru at 2.995", "bader_charge_e": -1.92}, {"element": "Ru", "height_ang": 1.11, "neighbours_ang": "1 Al at 2.481, 1 Al at 2.531, 2 Al at 2.584, 2 Al at 2.589, 1 Ru at 2.589, 1 Al at 2.645, 3 Ru at 2.984, 1 Ru at 2.995", "bader_charge_e": -1.92}, {"element": "Al", "height_ang": 1.27, "neighbours_ang": "1 Ru at 2.446, 1 Ru at 2.481, 1 Ru at 2.494, 1 Ru at 2.531, 2 Ru at 2.589, 1 Ru at 2.645, 1 Al at 2.777, 1 Al at 2.855, 1 Al at 2.903, 2 Al at 2.983", "bader_charge_e": 2.08}], "cell_ang": [[2.983, 0.0, 0.0], [0.0, 4.219, 0.0], [-0.9, 1.227, 22.669]], "atoms_ang": ["Ru 0.002 2.108 0.953", "Al 1.493 4.218 0.948", "Ru 0.003 4.217 2.992", "Al 1.494 2.108 3.001", "Ru 0.002 2.108 5.047", "Al 1.494 4.217 5.037", "Ru 0.002 4.217 7.082", "Al 1.499 2.104 7.092", "Ru 0.011 2.102 9.202", "Al 1.453 4.246 9.051", "Ru 2.072 3.344 11.277", "Al 0.630 1.200 11.429", "Ru 2.081 1.229 13.397", "Al 0.583 3.342 13.388", "Ru 2.081 3.338 15.433", "Al 0.589 1.229 15.443", "Ru 2.080 1.229 17.487", "Al 0.589 3.338 17.479", "Ru 2.081 3.338 19.527", "Al 0.590 1.228 19.531", "Ru 2.083 1.227 21.575", "Al 0.591 3.337 21.575"]}}, "energy_at_the_straight_path's_end_mJ_per_m2": {"r2SCAN": 904, "PBEsol": 908, "RPBE": 876, "LDA": 953}, "perfect_crystal_r2SCAN": {"space_group": "Pm-3m (221)", "unstrained_cell_to_which_the_indices_refer": {"a_ang": 2.983, "b_ang": 2.983, "c_ang": 2.983, "alpha": 90.0, "beta": 90.0, "gamma": 90.0}, "bulk_modulus_at_fixed_shape_and_sites_GPa": 220, "stress_xx_yy_zz_GPa_tension_positive": [-5.3, -3.8, -13.0], "atoms": [{"element": "Ru", "neighbours_ang": "4 Al at 2.532, 4 Al at 2.584, 4 Ru at 2.939, 2 Ru at 2.983", "bader_charge_e": -2.16}, {"element": "Al", "neighbours_ang": "4 Ru at 2.532, 4 Ru at 2.584, 4 Al at 2.939, 2 Al at 2.983", "bader_charge_e": 2.16}]}, "notes_on_the_results": {"doubts": ["r²SCAN gave atoms moments of up to 0.18 μB, though the host isn't a magnet. It tends to overstate metals' magnetism."]}, "run_times": ["r²SCAN relaxation of the perfect crystal, in the DFT code (2 atoms): 15 s on 8 vCPUs (AMD EPYC).", "a search of paths of slip on the learned potential PET-MAD (12 atoms): 19 s on 16 vCPUs (AMD EPYC).", "r²SCAN single points of the perfect crystal, in the DFT code (22 atoms): 164 s on 8 vCPUs (AMD EPYC).", "r²SCAN relaxations and single points along a slip, in the DFT code, 5 runs (22 atoms): 134 to 2,875 s each on 16 vCPUs (AMD EPYC 9R45, Intel Xeon, Intel Xeon 6975P-C).", "PBEsol search for the perfect crystal's volume, in the DFT code (2 atoms): 6 s on 8 vCPUs (AMD EPYC).", "PBEsol single points on r²SCAN's structures, in the DFT code (22 atoms): 163 s on 16 vCPUs (AMD EPYC).", "RPBE search for the perfect crystal's volume, in the DFT code (2 atoms): 9 s on 8 vCPUs (AMD EPYC).", "RPBE single points on r²SCAN's structures, in the DFT code (22 atoms): 126 s on 16 vCPUs (AMD EPYC 9R45).", "LDA search for the perfect crystal's volume, in the DFT code (2 atoms): 6 s on 8 vCPUs (AMD EPYC).", "LDA single points on r²SCAN's structures, in the DFT code (22 atoms): 342 s on 16 vCPUs (AMD EPYC 9755)."]}